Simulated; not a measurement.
{"formula": "Sr3BiRhO6", "space_group": "R-3c", "property": "lattice thermal conductivity", "of": {"temperature_K": 300}, "method": {"name": "the phonons' Boltzmann equation with three-phonon, four-phonon and isotope scattering, and wave-like tunnelling between branches, on forces from r²SCAN", "program": "The DFT code, phono3py 4.13 and FourPhonon 1.3, with our own scripts for the force constants", "known_error": "In our test of r²SCAN near 300 K on 44 crystals that are bonded in three dimensions, it lay typically 13% above single crystals' measured values and 50% above polycrystals', and one in ten was off by a factor of 2."}, "notes": ["The crystal is taken as perfectly ordered, and any mixing of its elements on one kind of site, as in a solid solution, would usually lower the conductivity, and greatly if their masses differ widely.", "The conductivity is a mean over directions, for the perfect lattice as it is at 0 K, whether or not that survives to this temperature.", "The force constants were fitted to the forces in 64 randomly displaced supercells, with Born charges found by perturbation theory with r²SCAN.", "The strongest bonds set the cubic forces' share, which says little of a loosely held atom.", "The carriers' medians are weighted by the heat that each mode carries, and that of the free path needn't be the product of the other two. These medians follow whichever modes still carry the heat, so more scattering can raise them.", "Branches are counted from the lowest at each wavevector.", "The phonons' mesh has 375 wavevectors, and a listed mode's share of the heat is that of all its equivalent wavevectors together. The modes nearest Γ also stand for the longer waves that the mesh misses, so their shares, and those of the lowest frequencies, depend on the mesh.", "Tunnelling between branches is in the conductivity, and is left out of the shares of the heat and of the medians.", "Wavevectors q are in the reciprocal axes of the conventional cell.", "The vibrations are calculated without spin–orbit coupling, which can shift them with such heavy atoms.", "The remaining notes are on the crystal's structure and ground state.", "With spin–orbit coupling a gap in r²SCAN is usually too narrow, so it needn't be nearer the real one than the gap without."], "values": {"conductivity_W_per_m_K": 3.3, "conductivity_by_axis_W_per_m_K": {"a": 2.8, "b": 2.8, "c": 4.3}, "isotopically_pure_conductivity_W_per_m_K": 3.3, "conductivity_in_100_nm_grains_W_per_m_K": 2.5, "conductivity_by_axis_within_one_100_nm_grain_W_per_m_K": {"a": 2.1, "b": 2.1, "c": 3.2}, "frequency_below_which_heat_is_carried_in_100_nm_grains_cm-1": {"50%": 65, "90%": 220}, "percent_of_heat_by_the_lowest_three_branches_in_100_nm_grains": 57, "lattice_thermal_diffusivity_mm2_per_s": 1.4, "isochoric_heat_capacity_MJ_per_m3_K": 2.42, "heat_carriers": {"median_free_path_nm": 25, "median_speed_km_per_s": 2.5, "median_lifetime_ps": 8.9, "percent_of_heat_capacity_that_carries_half_the_heat": 0.76}, "frequency_below_which_heat_is_carried_cm-1": {"50%": 51, "90%": 168}, "percent_of_heat_by_frequency_cm-1": {"0 to 50": 47, "50 to 100": 33, "100 to 150": 9, "150 to 200": 3, "200 to 250": 3, "250 to 300": 1, "over 300": 5}, "percent_of_heat_by_branch": {"1": 22, "2": 23, "3": 22, "4": 5, "5": 6, "6": 3, "7 to 66": 20}, "modes_that_carry_the_most_heat": [{"branch": 3, "at": "q = (1/5, 0, 0)", "equivalent_wavevectors": 6, "frequency_cm-1": 38, "speed_km_per_s": 4.7, "lifetime_ps": 24, "percent_of_heat": 7.5}, {"branch": 1, "at": "q = (1/5, 0, 0)", "equivalent_wavevectors": 6, "frequency_cm-1": 20, "speed_km_per_s": 2.5, "lifetime_ps": 44, "percent_of_heat": 4.0}, {"branch": 3, "at": "q = (0, 0, 1/5)", "equivalent_wavevectors": 2, "frequency_cm-1": 33, "speed_km_per_s": 5.8, "lifetime_ps": 35, "percent_of_heat": 3.9}, {"branch": 3, "at": "q = (1/5, 0, 1/5)", "equivalent_wavevectors": 6, "frequency_cm-1": 51, "speed_km_per_s": 5.0, "lifetime_ps": 12, "percent_of_heat": 3.3}, {"branch": 3, "at": "q = (0, 1/5, 1/5)", "equivalent_wavevectors": 6, "frequency_cm-1": 49, "speed_km_per_s": 4.9, "lifetime_ps": 12, "percent_of_heat": 3.1}, {"branch": 2, "at": "q = (0, 1/5, 1/5)", "equivalent_wavevectors": 6, "frequency_cm-1": 29, "speed_km_per_s": 2.9, "lifetime_ps": 31, "percent_of_heat": 3.0}, {"branch": 2, "at": "q = (1/5, 0, 0)", "equivalent_wavevectors": 6, "frequency_cm-1": 23, "speed_km_per_s": 2.8, "lifetime_ps": 24, "percent_of_heat": 2.7}, {"branch": 2, "at": "q = (1/5, 0, 1/5)", "equivalent_wavevectors": 6, "frequency_cm-1": 28, "speed_km_per_s": 2.9, "lifetime_ps": 28, "percent_of_heat": 2.6}], "heat_capacity_weighted_anharmonic_linewidth_percent_of_frequency": 2.5, "cubic_forces_at_classical_thermal_displacements_percent_of_harmonic": 15, "four_phonon_percent_of_heat_carrying_phonons_scattering": 4, "tunnelling_percent_of_conductivity": 12}, "structure": {"cell": {"a": 9.733, "c": 11.765}, "sites": [["Sr", "18e", 0.3684, 0, 0.25], ["Bi", "6a", 0, 0, 0.25], ["Rh", "6b", 0, 0, 0], ["O", "36f", 0.0241, 0.1824, 0.3946]], "relaxed_in": "r²SCAN", "starting_structure": "a guess, made by putting other elements into another crystal's structure, and relaxing or resizing it with learned potentials"}, "ground_state": {"method": "r²SCAN", "program": "dft", "energy_above_hull_meV_per_atom": 0, "magnetic_order": "none"}, "notes_on_the_results": {"notes": ["The conductivity would be 4% higher without four-phonon scattering, and unchanged in the relaxation-time approximation.", "Our own correction for the longest sound waves, which phono3py's mesh samples poorly, gives 13% of the conductivity.", "The grains' walls are taken to scatter every phonon. The conductivity in grains includes 0.40 W/(m K) of tunnelling, which was calculated again with the walls' scattering added to the modes' widths. The values by axis within one grain include tunnelling.", "Tunnelling isn't calculated again for the mean values without four-phonon scattering and with one isotope of each element, but is held at 0.40 W/(m K).", "By the fitted force constants, the lowest optical mode at Γ is 66 cm⁻¹, moving the atoms mostly perpendicular to c, with 80% of its kinetic energy on Bi and 14% on O; and the lowest mode of the waves that double the cell, at q = (1/2, 0, 1/2), is 56 cm⁻¹, moving the atoms mostly perpendicular to c, with 52% of its kinetic energy on Bi, 30% on Sr and 11% on O. A mode can be low because its atoms are heavy, so these shares needn't show which atom is held most loosely.", "A separate calculation of its harmonic spectrum, by frozen waves, found no imaginary mode at its own wavevectors.", "The remaining notes are on the crystal's structure and ground state.", "Without spin–orbit coupling, a wide gap in r²SCAN of an oxide of Bi is typically within about 10% of the measured edge of absorption."]}, "run_times": {"this_property": ["Drawing of randomly displaced supercells: 3 s on 4 vCPUs (Intel Xeon).", "r²SCAN single point, 52 runs: from 10 s (110 atoms, 2 k-points) to 39 s (110 atoms, 2×2×2 k-mesh) on 16 vCPUs (AMD EPYC), summing to 15 min.", "r²SCAN single point, 16 runs: from 29 s to 38 s (both of those: 66 atoms, 4 k-points) on 4 vCPUs (AMD EPYC), summing to 8.7 min.", "r²SCAN DFPT permittivity and Born charges with their ground state (22 atoms, 54 k-points, further k-points of its own for the field's response): 18 s on 16 vCPUs (AMD EPYC).", "phono3py and FourPhonon, phonon Boltzmann transport with three-phonon scattering and randomly sampled four-phonon processes, after a fit of force constants to given forces (22 atoms, 375 three-phonon q-points): 4.9 min on 16 vCPUs (AMD EPYC).", "Together these used 5.8 vCPU-hours."]}}